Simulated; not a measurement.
{"material": "P-6m2 ZrTe(10-10) on Cmc2₁ Bi₂SiO₅(100)", "family": "metals on semiconductors and insulators", "design": {"substrate": "Bi2SiO5", "film": "ZrTe", "fit": 1}, "method": "One abrupt interface between two stoichiometric slabs in vacuum, at 0 K, with the film strained to the substrate. Indices are on the axes of each space group's standard setting. Each crystal was relaxed beforehand in r²SCAN+rVV10 in VASP. The learned potential PET-MAD ranked its faces and endings, and with D3 chose the arrangement, and but for magnetic metals and some other magnets set the film's thinning and inner displacements and each slab's far face, which DFT holds as they are. r²SCAN+rVV10 in our DFT code (PAW, 480 eV, dipole correction) relaxed up to 6 Å on each side of the interface, and the same atoms of each slab alone, for up to three pairs of endings. The values are those of the pair with the highest work of separation less the cost of its two cuts, which is the potential's less what the bare slabs gain in DFT. That pair's bare substrate is then looked up in a table, made once beforehand, of the slabs that this library's calculations relaxed for the same cut of that face. The lowest in the same cell and on the same k-mesh is taken, unless one on another mesh, or in a smaller cell that tiles this one, is clearly lower. Any with more paired anions is passed over. The table's slab is run as it stands, in this cell and on this k-mesh, and here it's 0.13 J/m² lower than the search's own. So the work of separation, the substrate's bare levels and the dipole are that slab's. The bare film is the search's own, and may not be its lowest. The film is then joined to that slab again, as it is wherever under 0.5 J/m² of work is left. On that build the new cell ends within 0.05 J/m² of the first, so the first is reported, with none of its values from that build. The field that carries the joined cell's band edges to the interface is still fitted with the search's own slab. Band edges are those of the unstrained bulk crystals in HSE06, plus any spin–orbit shift, lined up by the atoms' potentials in each slab's middle, and followed to the interface along any field there. The spin–orbit shifts of Bi₂SiO₅ are HSE06's own, on that build. They're how far the whole zone's edges move, against the mean potential, when the coupling is turned on.", "check_against_measurements": {"summary": "The barriers were compared with published measurements on 249 pairs, whatever face was measured and with a pair's two barriers related by its measured gap, and were 0.45 eV off for electrons and 0.53 for holes (root mean square), with the largest misses on wide gaps. Their differences between two substrates under one metal beat predicting none, though for electrons only narrowly without the gaps of over 5 eV, but those between two metals on one substrate didn't: they were 0.44 eV off against 0.38, though 70% of those measured at 0.2 eV or more had the right sign. The works were compared with those of 62 pairs, mostly from liquid drops on ceramics or glass and then raised by 28% (the median by which the solid metals' calculated surface energies exceed their liquids' measured surface tensions), and were 0.76 J/m² too high on average, most of all on nitrides, SiC and diamond, and their differences were worse than predicting none (1.04 against 0.54 J/m²). The dipole is unchecked. Where two metals' barriers were calculated to differ by 0.65 eV or more, the measured difference was typically a third of that, so a ranking of metals is the calculation's, and may not hold in real contacts. The 25 electron barriers that were calculated at 0.6 eV or less, with 1.5 eV or more for holes, were 0.5 eV too low on average. About a fifth of the library was added after this comparison: most of its magnets, ordered alloys and semimetals, every crystal of over 24 atoms, and those with Pr, Nd or a noble gas. Eleven electron barriers with those metals, seven of them Cr's, were then 0.77 eV off, or 0.43 without Cr on BN, which was 2.2 eV too low. Three more were stopped unfinished.", "properties": {"electron barrier": {"bar": "missed, with an error in a change of substrate of 0.63 eV, against a bar of 0.40 and 1.31 for predicting no change", "least_change_taken_as_resolved": "0.65 eV"}, "hole barrier": {"bar": "missed, with an error in a change of substrate of 0.80 eV, against a bar of 0.40 and 1.71 for predicting no change", "least_change_taken_as_resolved": "0.8 eV"}}, "failed": {"a barrier's change between two metals on one substrate": "an error of 0.44 eV, against a bar of 0.40 and 0.38 for predicting no change", "work of separation": "an error in a change of 1.04 J/m², against a bar of 0.45 and 0.54 for predicting no change"}}, "known_limit": "Against measurements of liquid metals on crystals with a gap, this method's works of separation did worse than predicting no change. They are those of ideal, clean faces, and can be many times the measured ones, above all on diamond, SiC and nitrides. Our DFT code often warns that a k-mesh, which is shifted off Γ, lacks the crystal's symmetry. For 107 bulk crystals with that warning, the HSE06 gaps were within 0.1 eV of VASP's. Its effect on the slabs is untested.", "warnings": ["Nothing tests how far the two crystals would react in time, or whether this interface could be grown. Other faces, endings or oxygen contents can give very different values."], "caution": "Some of these results are doubtful; see the notes after them.", "substrate": {"formula": "Bi2SiO5", "space_group": "Cmc2_1", "lattice_lengths_A": [15.134, 5.467, 5.31], "face": "(100)", "cells_in_the_ending": 1, "outer_planes_before_relaxing": "O₂, Bi₂ at 1.3 Å, O₂ at 2.4 Å (the cut goes through a plane of O₄, and leaves it partly filled, with O₂)", "on_the_relaxed_bare_face": "each element's outermost atom lies at a depth of 0.0 Å for O, 0.4 Å for Bi and 3.7 Å for Si", "hse06_gap_eV": 3.65, "r2scan_rvv10_gap_without_spin_orbit_coupling_eV": 3.26, "spin_orbit_coupling_included": true, "bare_ionisation_energy_eV": null, "bare_electron_affinity_eV": null}, "film": {"formula": "ZrTe", "space_group": "P-6m2", "lattice_lengths_A": [3.785, 3.785, 3.873], "face": "(10-10)", "cells_in_the_ending": 1, "outer_planes_before_relaxing": "Te, Zr at 1.1 Å", "on_the_relaxed_bare_face": "each element's outermost atom lies at a depth of 0.0 Å for Te and 1.2 Å for Zr", "note": "The lattice lengths are the unstrained crystal's, and the bare levels the strained film's.", "bare_work_function_eV": 4.58}, "fit": "2 cells of ZrTe(10-10) on 1 of Bi₂SiO₅(100), with [1-213] along [001], in 29.0 Å² and 64 atoms; the film is strained by +1.4% and −2.3% in the plane and +0.8% along its normal", "values": {"electron_barrier_eV": 0.78, "hole_barrier_eV": 2.87, "work_of_separation_J_per_m2": null, "shortest_distance_across_A": 3.21, "interface_dipole_eV": null}, "standard_errors": {"electron_barrier_eV": 0.82, "hole_barrier_eV": 0.82, "work_of_separation_J_per_m2": null, "shortest_distance_across_A": 0.24, "interface_dipole_eV": null}, "definitions": {"electron_barrier_eV": "The substrate's conduction edge less the Fermi level.", "hole_barrier_eV": "The Fermi level less the substrate's valence edge.", "work_of_separation_J_per_m2": "The energy to part the interface into two relaxed slabs, with the film still strained.", "shortest_distance_across_A": "The shortest distance between an atom of the substrate and one of the film.", "interface_dipole_eV": "How far joining raises the film's levels against the substrate's, from where a common vacuum level puts them.", "standard_errors": "Rough allowances for tied endings or joined cells, a field in a slab, charge in r²SCAN's bands or a semimetal's gap on the k-mesh. They aren't statistical, and leave out the method's own error."}, "search": ["Bi₂SiO₅ ends, before relaxing and in one cell of its face, in O₂, Bi₂ at 1.3 Å, O₂ at 2.4 Å (the cut goes through a plane of O₄, and leaves it partly filled, with O₂)", "ZrTe ends, before relaxing and in one cell of its face, in Te, Zr at 1.1 Å"], "other_endings": [], "bonding": "shortest distance across 3.21 Å (Te–O, the film's atom first); contacts within 1.17 times their covalent radii and 0.7 Å of both atoms' shortest: none", "structure": {"cell_A": [[5.31, 0.0, 0.0], [0.0, 5.467, 0.0], [0.0, 0.0, 50.4]], "symbols": "O O Bi Bi O O Si Si O O O O Bi Bi O O O O Bi Bi O O Si Si O O O O Bi Bi O O O O Bi Bi O O Si Si O O O O Bi Bi O O Zr Te Zr Te Zr Te Zr Te Zr Te Zr Te Zr Te Zr Te", "substrate_atoms": 48, "positions_from_the_learned_potential_A": [[1.68, 4.93, 7.52], [4.33, 0.54, 7.52], [5.23, 4.47, 8.51], [2.58, 1.0, 8.51], [3.15, 4.85, 9.95], [0.5, 0.62, 9.95], [0.27, 1.76, 11.06], [2.92, 3.71, 11.06], [4.14, 2.57, 10.85], [1.48, 2.9, 10.85], [0.34, 1.19, 12.57], [2.99, 4.29, 12.57], [2.68, 1.21, 13.58], [0.02, 4.26, 13.58], [4.11, 0.05, 14.87], [1.45, 5.41, 14.87], [1.45, 2.68, 14.88], [4.11, 2.79, 14.88], [0.02, 1.52, 16.16], [2.68, 3.94, 16.16], [3.05, 1.78, 17.27], [0.39, 3.68, 17.27], [0.28, 4.49, 18.66], [2.94, 0.98, 18.66], [4.18, 5.34, 18.66], [1.52, 0.13, 18.66], [0.39, 3.68, 20.04], [3.05, 1.78, 20.04], [2.68, 3.94, 21.15], [0.02, 1.52, 21.15], [4.11, 2.79, 22.43], [1.45, 2.68, 22.43], [1.45, 5.41, 22.44], [4.11, 0.05, 22.44], [0.02, 4.26, 23.73], [2.68, 1.21, 23.73], [2.98, 4.22, 24.75], [0.33, 1.24, 24.75], [0.33, 1.77, 26.27], [2.98, 3.7, 26.27], [4.43, 2.9, 26.54], [1.77, 2.57, 26.54], [0.06, 0.58, 27.34], [2.71, 4.89, 27.33], [3.4, 1.01, 28.8], [0.75, 4.45, 28.8], [4.18, 4.78, 29.7], [1.53, 0.68, 29.71], [0.23, 5.46, 42.88], [0.23, 2.73, 42.07], [1.55, 1.35, 39.85], [1.55, 4.09, 38.73], [0.22, 5.45, 36.53], [0.22, 2.72, 35.41], [1.51, 1.27, 33.24], [1.58, 3.98, 32.03], [2.88, 2.73, 42.88], [2.88, 5.46, 42.07], [4.21, 4.08, 39.85], [4.21, 1.35, 38.73], [2.88, 2.72, 36.55], [2.87, 5.45, 35.44], [4.24, 4.15, 33.24], [4.17, 1.44, 32.03]], "relaxed_positions_A": [[1.68, 4.93, 7.52], [4.33, 0.54, 7.52], [5.23, 4.47, 8.51], [2.58, 1.0, 8.51], [3.15, 4.85, 9.95], [0.5, 0.62, 9.95], [0.27, 1.76, 11.06], [2.92, 3.71, 11.06], [4.14, 2.57, 10.85], [1.48, 2.9, 10.85], [0.34, 1.19, 12.57], [2.99, 4.29, 12.57], [2.68, 1.21, 13.58], [0.02, 4.26, 13.58], [4.11, 0.05, 14.87], [1.45, 5.41, 14.87], [1.45, 2.68, 14.88], [4.11, 2.79, 14.88], [0.02, 1.52, 16.16], [2.68, 3.94, 16.16], [3.05, 1.78, 17.27], [0.39, 3.68, 17.27], [0.28, 4.49, 18.66], [2.94, 0.98, 18.66], [4.18, 5.34, 18.66], [1.52, 0.13, 18.66], [0.39, 3.68, 20.04], [3.05, 1.78, 20.04], [2.68, 3.94, 21.15], [0.02, 1.52, 21.15], [4.11, 2.79, 22.43], [1.45, 2.68, 22.43], [1.45, 5.41, 22.44], [4.11, 0.05, 22.44], [0.02, 4.26, 23.73], [2.68, 1.21, 23.73], [2.97, 4.24, 24.72], [0.32, 1.22, 24.72], [0.31, 1.76, 26.24], [2.96, 3.71, 26.24], [4.4, 2.88, 26.49], [1.74, 2.58, 26.49], [0.05, 0.58, 27.31], [2.7, 4.89, 27.31], [3.38, 1.01, 28.79], [0.72, 4.45, 28.79], [4.16, 4.78, 29.68], [1.51, 0.67, 29.69], [0.19, 5.46, 42.93], [0.19, 2.73, 42.12], [1.51, 1.35, 39.9], [1.51, 4.08, 38.78], [0.18, 5.45, 36.57], [0.18, 2.71, 35.48], [1.5, 1.32, 33.31], [1.51, 4.03, 32.12], [2.84, 2.73, 42.93], [2.84, 5.46, 42.12], [4.16, 4.08, 39.9], [4.16, 1.35, 38.78], [2.83, 2.72, 36.58], [2.83, 5.45, 35.49], [4.16, 4.1, 33.31], [4.15, 1.4, 32.12]], "largest_force_eV_per_A": 0.061}, "notes_on_the_results": {"warnings": ["Bi₂SiO₅'s bare levels, and so the dipole, are those of its partly filled plane, and may be far from a real surface's. So may the line-up, where the crystals hardly bond.", "Alone, the slab of Bi₂SiO₅ has rearranged, moving an atom of Bi by 2.3 Å. Its bare levels are that slab's, and the work is measured against it.", "The two joined cells are within 0.1 J/m² of each other, so either may form. The standard errors allow half of the differences between their values.", "The comparison with measurements had each search's own bare slabs and joined cell, so it doesn't test a work that is found this way.", "The comparison with measurements had no search of the whole zone, and took every spin–orbit shift from r²SCAN, so it doesn't test how the edges of Bi₂SiO₅ are found here."], "why_null": "Values of bare_ionisation_energy_eV, bare_electron_affinity_eV, work_of_separation_J_per_m2 and interface_dipole_eV that aren't known to be sound are left out."}, "run_times": ["structure search with the learned potential PET-MAD and D3 (64 atoms): 285 s on 16 vCPUs (AMD EPYC).", "r²SCAN+rVV10 potentials and edges of a bulk crystal in our DFT code (16 atoms): 6 s on 16 vCPUs (AMD EPYC).", "HSE06 band edges of a bulk crystal in our DFT code (16 atoms): 21 s on 16 vCPUs (AMD EPYC).", "r²SCAN+rVV10 relaxation of a slab in our DFT code, 2 runs (48 to 64 atoms): 80 to 407 s each on 16 vCPUs (Intel Xeon).", "r²SCAN+rVV10 single point of a slab in our DFT code, 2 runs (48 to 64 atoms): 58 to 144 s each on 16 vCPUs (Intel Xeon).", "r²SCAN+rVV10 relaxation of a slab in our DFT code (16 atoms): 64 s on 16 vCPUs (Intel Xeon).", "r²SCAN+rVV10 single point of a slab in our DFT code (16 atoms): 58 s on 16 vCPUs (Intel Xeon).", "r²SCAN+rVV10 single point of the table's slab in our DFT code (48 atoms): 32 s on 16 vCPUs (AMD EPYC).", "r²SCAN+rVV10 single point of a slab in our DFT code, 2 runs (64 atoms): 113 to 160 s each on 16 vCPUs (Intel Xeon).", "r²SCAN+rVV10 single point of a slab in our DFT code, 2 runs (16 to 48 atoms): 72 to 109 s each on 8 vCPUs (AMD EPYC, Intel Xeon).", "potentials and band edges of a bulk crystal in our DFT code, in r²SCAN+rVV10 (16 atoms): 20 s on 16 vCPUs (Intel Xeon).", "search of a film's placings with the learned potential PET-MAD and D3 (64 atoms): 62 s on 16 vCPUs (AMD EPYC).", "r²SCAN+rVV10 relaxation of a slab in our DFT code (64 atoms): 283 s on 16 vCPUs (Intel Xeon).", "HSE06 band edges of Bi₂SiO₅, at listed points and over the zone, in our DFT code (16 atoms): 19 s on 16 vCPUs (AMD EPYC).", "HSE06 band edges of Bi₂SiO₅ over the zone, without and with spin–orbit coupling, each started from r²SCAN, in our DFT code (16 atoms): 125 s on 16 vCPUs (Intel Xeon)."]}